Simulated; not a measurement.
{"material": "I4/mmm NbGa₃(001) on I4mm Pb₂ZrTiO₆(110) [perovskite (100)]", "family": "metals on semiconductors and insulators", "design": {"substrate": "Pb2ZrTiO6", "film": "NbGa3", "fit": 1}, "method": "One abrupt interface between two stoichiometric slabs in vacuum, at 0 K, with the film strained to the substrate. Indices are on the axes of each space group's standard setting. Each crystal was relaxed beforehand in r²SCAN+rVV10 in VASP. The learned potential PET-MAD ranked its faces and endings, and with D3 chose the arrangement, and but for magnetic metals and some other magnets set the film's thinning and inner displacements and each slab's far face, which DFT holds as they are. r²SCAN+rVV10 in our DFT code (PAW, 480 eV, dipole correction) relaxed up to 6 Å on each side of the interface, and the same atoms of each slab alone, for up to three pairs of endings. The values are those of the pair with the highest work of separation less the cost of its two cuts, which is the potential's less what the bare slabs gain in DFT. Band edges are those of the unstrained bulk crystals in HSE06, plus any spin–orbit shift, lined up by the atoms' potentials in each slab's middle, and followed to the interface along any field there. The spin–orbit shifts of Pb₂ZrTiO₆ are HSE06's own, on that build. They're how far the whole zone's edges move, against the mean potential, when the coupling is turned on.", "check_against_measurements": {"summary": "The barriers were compared with published measurements on 249 pairs, whatever face was measured and with a pair's two barriers related by its measured gap, and were 0.45 eV off for electrons and 0.53 for holes (root mean square), with the largest misses on wide gaps. Their differences between two substrates under one metal beat predicting none, though for electrons only narrowly without the gaps of over 5 eV, but those between two metals on one substrate didn't: they were 0.44 eV off against 0.38, though 70% of those measured at 0.2 eV or more had the right sign. The works were compared with those of 62 pairs, mostly from liquid drops on ceramics or glass and then raised by 28% (the median by which the solid metals' calculated surface energies exceed their liquids' measured surface tensions), and were 0.76 J/m² too high on average, most of all on nitrides, SiC and diamond, and their differences were worse than predicting none (1.04 against 0.54 J/m²). The dipole is unchecked. Where two metals' barriers were calculated to differ by 0.65 eV or more, the measured difference was typically a third of that, so a ranking of metals is the calculation's, and may not hold in real contacts. The 25 electron barriers that were calculated at 0.6 eV or less, with 1.5 eV or more for holes, were 0.5 eV too low on average. About a fifth of the library was added after this comparison: most of its magnets, ordered alloys and semimetals, every crystal of over 24 atoms, and those with Pr, Nd or a noble gas. Eleven electron barriers with those metals, seven of them Cr's, were then 0.77 eV off, or 0.43 without Cr on BN, which was 2.2 eV too low. Three more were stopped unfinished.", "properties": {"electron barrier": {"bar": "missed, with an error in a change of substrate of 0.63 eV, against a bar of 0.40 and 1.31 for predicting no change", "least_change_taken_as_resolved": "0.65 eV"}, "hole barrier": {"bar": "missed, with an error in a change of substrate of 0.80 eV, against a bar of 0.40 and 1.71 for predicting no change", "least_change_taken_as_resolved": "0.8 eV"}}, "failed": {"a barrier's change between two metals on one substrate": "an error of 0.44 eV, against a bar of 0.40 and 0.38 for predicting no change", "work of separation": "an error in a change of 1.04 J/m², against a bar of 0.45 and 0.54 for predicting no change"}}, "known_limit": "Against measurements of liquid metals on crystals with a gap, this method's works of separation did worse than predicting no change. They are those of ideal, clean faces, and can be many times the measured ones, above all on diamond, SiC and nitrides. Our DFT code often warns that a k-mesh, which is shifted off Γ, lacks the crystal's symmetry. For 107 bulk crystals with that warning, the HSE06 gaps were within 0.1 eV of VASP's. Its effect on the slabs is untested.", "warnings": ["Pb₂ZrTiO₆ is a small ordered cell, which stands for a crystal whose mixed atoms are usually disordered. Its gap and band edges may differ from a random one's by a few tenths of an eV.", "Nothing tests how far the two crystals would react in time, or whether this interface could be grown. Other faces, endings or oxygen contents can give very different values."], "caution": "Some of these results are doubtful; see the notes after them.", "substrate": {"formula": "Pb2ZrTiO6", "space_group": "I4mm", "lattice_lengths_A": [5.683, 5.683, 8.287], "face": "(110)", "cells_in_the_ending": 1, "outer_planes_before_relaxing": "ZrTiO₄, Pb₂O₂ at 2.0 Å", "on_the_relaxed_bare_face": "each element's outermost atom lies at a depth of 0.0 Å for O, 0.3 Å for Zr, 0.3 Å for Ti and 1.6 Å for Pb", "hse06_gap_eV": 3.11, "r2scan_rvv10_gap_without_spin_orbit_coupling_eV": 2.58, "spin_orbit_coupling_included": true, "bare_ionisation_energy_eV": 6.21, "bare_electron_affinity_eV": 3.09}, "film": {"formula": "NbGa3", "space_group": "I4/mmm", "lattice_lengths_A": [3.779, 3.779, 8.69], "face": "(001)", "cells_in_the_ending": 1, "outer_planes_before_relaxing": "NbGa, Ga₂ at 2.2 Å", "on_the_relaxed_bare_face": "each element's outermost atom lies at a depth of 0.0 Å for Ga and 0.6 Å for Nb", "note": "The lattice lengths are the unstrained crystal's, and the bare levels the strained film's.", "bare_work_function_eV": 4.38}, "fit": "5 cells of NbGa₃(001) on 2 of Pb₂ZrTiO₆(110), with [2-10] along [1-10], in 66.6 Å² and 160 atoms; the film is strained by −1.9% and −4.9% in the plane and +2.2% along its normal", "values": {"electron_barrier_eV": 0.46, "hole_barrier_eV": 2.65, "work_of_separation_J_per_m2": 1.31, "shortest_distance_across_A": 2.1, "interface_dipole_eV": 0.83}, "standard_errors": {}, "definitions": {"electron_barrier_eV": "The substrate's conduction edge less the Fermi level.", "hole_barrier_eV": "The Fermi level less the substrate's valence edge.", "work_of_separation_J_per_m2": "The energy to part the interface into two relaxed slabs, with the film still strained.", "shortest_distance_across_A": "The shortest distance between an atom of the substrate and one of the film.", "interface_dipole_eV": "How far joining raises the film's levels against the substrate's, from where a common vacuum level puts them."}, "search": ["the learned potential PET-MAD, with D3's dispersion, relaxed 32 placings of 4 pairs of endings, and has a work of separation of 1.68 J/m² for this one", "Pb₂ZrTiO₆ ends, before relaxing and in one cell of its face, in ZrTiO₄, Pb₂O₂ at 2.0 Å", "NbGa₃ ends, before relaxing and in one cell of its face, in NbGa, Ga₂ at 2.2 Å", "Pb₂ZrTiO₆'s indices are on its ordered cell's axes, and its (110) is the (100) face of its parent perovskite"], "other_endings": ["in the same DFT with Pb₂ZrTiO₆ ending in Pb₂O₂, ZrTiO₄ at 2.1 Å and NbGa₃ ending in Ga₂, NbGa at 2.2 Å, which ranks 0.57 J/m² behind: electron barrier 0.96 eV, hole barrier 2.15 eV, dipole +1.07 eV and work of separation 0.80 J/m², with a bare ionisation energy of 5.60 eV for Pb₂ZrTiO₆, a bare work function of 4.53 eV for NbGa₃ and Ga–O nearest across (its joined cell's furthest atom, of Ga, moved 1.26 Å; less sure, for a rearranged joined cell and the start of a reaction or of mixing)", "in the same DFT with Pb₂ZrTiO₆ ending in Pb₂O₂, ZrTiO₄ at 2.1 Å, which ranks 0.70 J/m² behind: electron barrier 0.59 eV, hole barrier 2.52 eV, dipole +1.30 eV and work of separation 0.65 J/m², with a bare ionisation energy of 5.60 eV for Pb₂ZrTiO₆ and Ga–O nearest across (its joined cell's furthest atom, of O, moved 0.78 Å; less sure, for the start of a reaction or of mixing)"], "bonding": "shortest distance across 2.10 Å (Ga–O, the film's atom first); contacts within 1.17 times their covalent radii and 0.7 Å of both atoms' shortest: Ga–O 4.5 per nm² at 2.10–2.14 Å, Nb–O 6.0 per nm² at 2.23–2.29 Å, Ga–Zr 1.5 per nm² at 2.64 Å, Ga–Ti 3.0 per nm² at 2.77–2.80 Å, Nb–Zr 1.5 per nm² at 2.94 Å", "structure": {"cell_A": [[5.595, 5.769, 0.0], [-5.949, 5.769, 0.0], [0.0, 0.0, 46.08]], "symbols": "O Pb Pb O Zr Ti O O O O O Pb Pb O Zr Ti O O O O O Pb Pb O Zr Ti O O O O O Pb Pb O Zr Ti O O O O O Pb Pb O Zr Ti O O O O O Pb Pb O Zr Ti O O O O O Pb Pb O Zr Ti O O O O O Pb Pb O Zr Ti O O O O O Pb Pb O Zr Ti O O O O O Pb Pb O Zr Ti O O O O Ga Ga Nb Ga Ga Ga Nb Ga Ga Ga Nb Ga Ga Ga Nb Ga Ga Ga Nb Ga Ga Ga Nb Ga Ga Ga Nb Ga Ga Ga Nb Ga Ga Ga Nb Ga Ga Ga Nb Ga Ga Ga Nb Ga Ga Ga Nb Ga Ga Ga Nb Ga Ga Ga Nb Ga Ga Ga Nb Ga", "substrate_atoms": 100, "positions_from_the_learned_potential_A": [[-1.15, 7.33, 7.06], [-1.85, 9.63, 7.16], [1.29, 1.42, 7.09], [1.71, 3.7, 7.19], [-1.45, 6.9, 9.06], [1.47, 4.09, 9.01], [-2.52, 8.63, 9.11], [-0.03, 5.16, 8.95], [2.82, 5.53, 8.98], [0.63, 2.26, 9.16], [1.75, 3.92, 11.03], [-4.52, 7.1, 11.17], [-1.76, 9.86, 11.12], [-1.23, 6.88, 11.15], [1.51, 4.14, 13.1], [-1.45, 7.01, 13.1], [0.11, 5.5, 13.1], [-2.77, 8.28, 13.1], [0.28, 2.45, 13.1], [3.16, 5.42, 13.1], [-1.26, 6.82, 15.05], [-1.7, 10.05, 15.11], [-4.5, 7.16, 15.11], [1.72, 3.93, 15.17], [-1.47, 7.02, 17.12], [1.52, 4.12, 17.12], [-2.87, 8.38, 17.12], [0.2, 5.4, 17.12], [3.07, 5.33, 17.12], [0.36, 2.53, 17.12], [1.72, 3.93, 19.07], [-4.5, 7.16, 19.13], [-1.7, 10.05, 19.13], [-1.26, 6.82, 19.19], [1.53, 4.12, 21.14], [-1.48, 7.02, 21.13], [0.08, 5.45, 21.15], [-2.77, 8.31, 21.16], [0.25, 2.44, 21.13], [3.15, 5.44, 21.17], [-1.24, 6.8, 23.06], [-1.53, 10.09, 23.08], [-4.48, 7.12, 23.18], [1.59, 3.92, 23.2], [-1.48, 7.07, 25.14], [1.53, 4.12, 25.12], [-2.64, 8.74, 24.97], [-0.11, 5.12, 25.0], [2.6, 5.72, 25.45], [0.6, 2.34, 25.43], [-0.97, 1.56, 7.06], [-1.67, 3.86, 7.16], [1.12, 7.19, 7.09], [1.54, 9.47, 7.19], [4.32, 6.9, 9.06], [1.3, 9.86, 9.01], [-2.34, 2.86, 9.11], [-0.21, 10.93, 8.95], [-2.96, 5.53, 8.98], [0.45, 8.03, 9.16], [-4.03, 3.92, 11.03], [1.26, 7.1, 11.17], [-1.59, 4.09, 11.12], [-1.05, 1.11, 11.15], [1.33, 9.91, 13.1], [4.32, 7.01, 13.1], [-0.07, 11.27, 13.1], [3.0, 8.28, 13.1], [0.1, 8.22, 13.1], [-2.62, 5.42, 13.1], [4.51, 6.82, 15.05], [-1.53, 4.28, 15.11], [1.27, 7.16, 15.11], [1.54, 9.7, 15.17], [4.31, 7.02, 17.12], [1.34, 9.89, 17.12], [2.9, 8.38, 17.12], [0.03, 11.17, 17.12], [-2.7, 5.33, 17.12], [0.18, 8.3, 17.12], [1.54, 9.7, 19.07], [1.27, 7.16, 19.13], [-1.53, 4.28, 19.13], [4.51, 6.82, 19.19], [-4.24, 4.13, 21.14], [-1.28, 1.26, 21.12], [-0.09, 11.25, 21.22], [-2.59, 2.51, 21.12], [0.1, 8.21, 21.12], [-2.66, 5.47, 21.1], [-1.11, 1.08, 23.28], [-1.37, 4.31, 23.12], [1.29, 7.1, 23.07], [1.51, 9.66, 23.18], [-1.27, 1.25, 25.36], [1.38, 9.86, 25.12], [-2.44, 3.0, 25.45], [-0.27, 10.84, 25.42], [-3.12, 5.72, 24.94], [0.38, 8.11, 24.98], [0.54, 0.59, 38.7], [3.86, 5.21, 39.02], [-0.34, 10.4, 36.41], [4.39, 6.94, 36.68], [3.86, 5.21, 34.29], [0.54, 0.6, 34.29], [4.39, 6.94, 32.07], [-0.34, 10.4, 32.04], [-5.35, 6.35, 29.85], [3.87, 5.15, 29.86], [-2.53, 3.41, 27.63], [-1.19, 1.16, 28.02], [-1.91, 5.21, 38.7], [1.41, 9.82, 39.02], [-2.43, 3.48, 36.41], [-3.66, 5.78, 36.68], [-4.18, 4.06, 34.29], [-1.91, 5.21, 34.29], [-3.66, 5.79, 32.08], [-2.44, 3.48, 32.04], [-1.95, 5.19, 29.87], [1.42, 9.82, 29.8], [1.01, 2.42, 27.62], [-3.51, 5.9, 27.07], [-0.86, 8.67, 38.7], [-3.14, 7.52, 39.02], [-1.38, 6.94, 36.41], [3.34, 3.48, 36.68], [-3.13, 7.52, 34.29], [-0.86, 8.67, 34.29], [3.34, 3.48, 32.09], [-1.38, 6.94, 32.03], [-0.82, 8.69, 29.88], [-3.15, 7.57, 29.86], [2.18, 5.69, 27.66], [-2.48, 9.13, 27.05], [2.64, 7.52, 38.7], [0.36, 6.36, 39.02], [2.11, 5.78, 36.41], [0.89, 8.09, 36.68], [0.36, 6.37, 34.29], [2.64, 7.52, 34.29], [0.89, 8.09, 32.09], [2.11, 5.79, 32.03], [2.58, 7.52, 29.86], [0.38, 6.31, 29.86], [-0.23, 10.44, 27.63], [0.77, 7.94, 27.03], [1.59, 4.05, 38.7], [-0.69, 2.9, 39.02], [1.07, 2.32, 36.41], [-0.16, 4.63, 36.68], [-0.68, 2.91, 34.29], [1.59, 4.06, 34.29], [-0.16, 4.63, 32.09], [1.07, 2.32, 32.03], [1.59, 4.06, 29.81], [-0.68, 2.96, 29.85], [-1.38, 6.95, 27.99], [-0.3, 4.79, 27.04]], "relaxed_positions_A": [[-1.15, 7.33, 7.06], [-1.85, 9.63, 7.16], [1.29, 1.42, 7.09], [1.71, 3.7, 7.19], [-1.45, 6.9, 9.06], [1.47, 4.09, 9.01], [-2.52, 8.63, 9.11], [-0.03, 5.16, 8.95], [2.82, 5.53, 8.98], [0.63, 2.26, 9.16], [1.75, 3.92, 11.03], [-4.52, 7.1, 11.17], [-1.76, 9.86, 11.12], [-1.23, 6.88, 11.15], [1.51, 4.14, 13.1], [-1.45, 7.01, 13.1], [0.11, 5.5, 13.1], [-2.77, 8.28, 13.1], [0.28, 2.45, 13.1], [3.16, 5.42, 13.1], [-1.26, 6.82, 15.05], [-1.7, 10.05, 15.11], [-4.5, 7.16, 15.11], [1.72, 3.93, 15.17], [-1.47, 7.02, 17.12], [1.52, 4.12, 17.12], [-2.87, 8.38, 17.12], [0.2, 5.4, 17.12], [3.07, 5.33, 17.12], [0.36, 2.53, 17.12], [1.72, 3.93, 19.07], [-4.5, 7.16, 19.13], [-1.7, 10.05, 19.13], [-1.26, 6.82, 19.19], [1.53, 4.12, 21.13], [-1.47, 7.02, 21.13], [0.1, 5.46, 21.13], [-2.77, 8.3, 21.15], [0.25, 2.45, 21.13], [3.15, 5.44, 21.15], [-1.24, 6.8, 23.05], [-1.55, 10.09, 23.16], [-4.5, 7.14, 23.25], [1.61, 3.96, 23.2], [-1.47, 7.05, 25.1], [1.52, 4.14, 25.08], [-2.64, 8.72, 24.96], [-0.12, 5.14, 24.99], [2.59, 5.71, 25.43], [0.59, 2.38, 25.42], [-0.97, 1.56, 7.06], [-1.67, 3.86, 7.16], [1.12, 7.19, 7.09], [1.54, 9.47, 7.19], [4.32, 6.9, 9.06], [1.3, 9.86, 9.01], [-2.34, 2.86, 9.11], [-0.21, 10.93, 8.95], [-2.96, 5.53, 8.98], [0.45, 8.03, 9.16], [-4.03, 3.92, 11.03], [1.26, 7.1, 11.17], [-1.59, 4.09, 11.12], [-1.05, 1.11, 11.15], [1.33, 9.91, 13.1], [4.32, 7.01, 13.1], [-0.07, 11.27, 13.1], [3.0, 8.28, 13.1], [0.1, 8.22, 13.1], [-2.62, 5.42, 13.1], [4.51, 6.82, 15.05], [-1.53, 4.28, 15.11], [1.27, 7.16, 15.11], [1.54, 9.7, 15.17], [4.31, 7.02, 17.12], [1.34, 9.89, 17.12], [2.9, 8.38, 17.12], [0.03, 11.17, 17.12], [-2.7, 5.33, 17.12], [0.18, 8.3, 17.12], [1.54, 9.7, 19.07], [1.27, 7.16, 19.13], [-1.53, 4.28, 19.13], [4.51, 6.82, 19.19], [-4.25, 4.14, 21.13], [-1.27, 1.25, 21.17], [-0.08, 11.26, 21.21], [-2.59, 2.5, 21.13], [0.1, 8.21, 21.11], [-2.64, 5.45, 21.09], [-1.12, 1.09, 23.28], [-1.42, 4.27, 23.13], [1.3, 7.07, 23.06], [1.52, 9.66, 23.18], [-1.28, 1.25, 25.43], [1.39, 9.85, 25.07], [-2.49, 3.01, 25.45], [-0.25, 10.84, 25.41], [-3.13, 5.72, 24.91], [0.37, 8.12, 24.97], [0.53, 0.59, 38.8], [3.85, 5.21, 39.12], [-0.35, 10.4, 36.51], [4.37, 6.94, 36.78], [3.85, 5.21, 34.39], [0.53, 0.6, 34.39], [4.37, 6.94, 32.15], [-0.35, 10.4, 32.12], [-5.37, 6.34, 29.91], [3.84, 5.16, 29.92], [-2.51, 3.42, 27.64], [-1.21, 1.17, 28.07], [-1.92, 5.21, 38.8], [1.4, 9.83, 39.12], [-2.45, 3.48, 36.51], [-3.67, 5.78, 36.78], [-4.19, 4.06, 34.39], [-1.92, 5.21, 34.39], [-3.68, 5.78, 32.16], [-2.44, 3.48, 32.12], [-1.96, 5.19, 29.94], [1.4, 9.83, 29.78], [1.0, 2.4, 27.64], [-3.54, 5.9, 27.09], [-0.87, 8.67, 38.8], [-3.15, 7.52, 39.12], [-1.4, 6.94, 36.51], [3.33, 3.48, 36.78], [-3.15, 7.52, 34.39], [-0.87, 8.67, 34.39], [3.31, 3.49, 32.17], [-1.4, 6.94, 32.14], [-0.84, 8.69, 29.94], [-3.17, 7.57, 29.92], [2.17, 5.72, 27.68], [-2.51, 9.12, 27.06], [2.62, 7.52, 38.8], [0.35, 6.36, 39.12], [2.1, 5.79, 36.51], [0.88, 8.09, 36.78], [0.35, 6.37, 34.39], [2.62, 7.52, 34.39], [0.88, 8.11, 32.16], [2.1, 5.79, 32.11], [2.58, 7.54, 29.91], [0.37, 6.32, 29.91], [-0.28, 10.45, 27.63], [0.75, 7.95, 27.03], [1.58, 4.06, 38.8], [-0.7, 2.9, 39.12], [1.05, 2.32, 36.51], [-0.17, 4.63, 36.78], [-0.7, 2.91, 34.39], [1.58, 4.06, 34.39], [-0.16, 4.63, 32.17], [1.06, 2.32, 32.11], [1.58, 4.06, 29.81], [-0.68, 2.96, 29.91], [-1.4, 6.95, 28.03], [-0.3, 4.8, 27.05]], "largest_force_eV_per_A": 0.011}, "notes_on_the_results": {"warnings": ["The crystals have begun to react or mix, and the values include that. These atoms have lost at least half of their shortest bonds to their own crystal, and are bonded to the other: 2 Ga of NbGa₃ (from Ga to O).", "The comparison with measurements had no search of the whole zone, and took every spin–orbit shift from r²SCAN, so it doesn't test how the edges of Pb₂ZrTiO₆ are found here."]}, "run_times": ["structure search with the learned potential PET-MAD and D3 (160 atoms): 504 s on 16 vCPUs (AMD EPYC).", "r²SCAN+rVV10 potentials and edges of a bulk crystal in our DFT code (10 atoms): 7 s on 16 vCPUs (AMD EPYC).", "HSE06 band edges of a bulk crystal in our DFT code (10 atoms): 39 s on 16 vCPUs (Intel Xeon).", "r²SCAN+rVV10 relaxation of a slab in our DFT code, 7 runs (60 to 160 atoms): 46 to 854 s each on 16 vCPUs (AMD EPYC, Intel Xeon).", "r²SCAN+rVV10 single point of a slab in our DFT code, 7 runs (60 to 160 atoms): 32 to 496 s each on 16 vCPUs (AMD EPYC, Intel Xeon).", "HSE06 band edges of Pb₂ZrTiO₆, at listed points and over the zone, in our DFT code (10 atoms): 21 s on 16 vCPUs (AMD EPYC).", "HSE06 band edges of Pb₂ZrTiO₆ over the zone, without and with spin–orbit coupling, each started from r²SCAN, in our DFT code (10 atoms): 351 s on 16 vCPUs (Intel Xeon)."]}